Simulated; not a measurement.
{"title": "Electromigration barriers: the Al vacancy in HfAl", "crystal": {"formula": "HfAl", "structure": "CrB type", "space group": "Cmcm (63)", "r²SCAN conventional cell's edges in Å, and its angles": [3.25, 10.82, 4.272, 90.0, 90.0, 90.0]}, "method": "Plane-wave PAW DFT in our DFT code, in a periodic cell of 96 sites, at the perfect crystal's lattice at 0 K, with no spin–orbit coupling or zero-point energy. The learned potential PET-MAD proposed the starting structures, and gives none of the values. Structures and vibrations are r²SCAN's, without spin, with 0.25 eV of Gaussian smearing and k-points about 0.24 Å⁻¹ apart. Energies are single points on an interpolated mesh that is three times as fine, extrapolated from 0.15 eV of smearing to none, each with a search for lower electronic and magnetic states at 0.37 Å⁻¹. PBEsol and RPBE take those structures, scaled to their own volumes of the crystal. The smooth cutoff's middle is 360 eV in r²SCAN and 360 eV in the others. Each energy is corrected to zero pressure, by r²SCAN's stress and bulk modulus.", "lab_check": "This method missed its lab check. The main method differed from the measured values of 12 energies of vacancies' formation and migration by 12% on average; 5 elements' activation energies of self-diffusion by 3% on average; 5 elements' diffusion coefficients at high temperatures by a factor of 6.9 on average (all too low); 7 tracers' activation energies in compounds by 27% on average (5 too high); and 4 tracers' diffusion coefficients in compounds by a factor of 110 on average (all too low). Those are in Al, Co, Cu, Mo, MoSi2, Ni2Si, Ni3Al, NiAl, TiAl and W, and we found no firm value for Ru, Rh or Ir. Only the compounds' tracers were outside our limits. Compounds were taken as exactly stoichiometric, though a slight excess of one element can move their energies by more than these misses.", "our_tests": "In r²SCAN, in five or six crystals of high symmetry, cells of over twice the size moved 24 single defects' formation energies by 2% on average (0.13 eV at most), and 10 vacancies' barriers by 2% (0.08 eV). One of those cells' 9 searches for an interstitial missed its lowest form, by 0.2 eV. Denser k-points moved such energies by under 1% on average, and prefactors by up to threefold. A second search, on another potential, repeated 20 of 20 defects' barriers, and VASP's single points differed on 13 by under 1% on average (0.04 eV at most). A search can still miss a lower form or route. ", "about": "As this defect travels it carries 1 Al atom the other way. A migration barrier is the highest saddle of the lowest route found on which the defect advances without end, over the lowest form that has the same atoms, which needn't lie on that route. How much it carries depends on its number too, so the activation energy adds its formation energy, with atoms taken from or given to the bulk. That is an effective energy at 300 °C, with the chemical potentials that the bulk's single defects set at the exact composition. Rates are from classical harmonic transition-state theory, with the forms in equilibrium with each other, and are poor for barriers under about 0.15 eV. All methods use r²SCAN's vibrations of all the free atoms, in which any mode under 1.0 THz counts as that, but for a saddle's unstable one. Diffusion is that of a walk on the listed hops. A hop with no prefactor of its own takes that of r²SCAN's limiting one, and a form with no vibrations of its own takes the entropy of r²SCAN's lowest. The walk's count of parallel paths can be threefold off. The temperatures stand for a working chip, an accelerated test and the hottest step in making its wiring, at zero pressure. The current's force isn't calculated here. Lengths are in Å, volumes in Å³, charges in e and moments in μB. Bader charges are rough, and are left out where the program found their basins unstable.", "search": {"about": "The potential tried hops of near atoms of either element into an empty site, and of two in a chain where one alone fell back. The defect had to stay within about 5 Å across, with at most three further misplaced atoms or empty sites. It sought no saddle over 7 eV. r²SCAN screened the likely hops by single points, and refined the lowest routes by climbing-image elastic bands.", "on the potential": {"forms": 34, "elastic bands": 100}, "in r²SCAN": {"single points": 7, "relaxations": 1, "elastic bands": 4}}, "effective formation energy of its lowest form, eV": {"r²SCAN": 2.27, "PBEsol": 2.23, "RPBE": 2.0, "spread": "0.27 eV, or 12% of their mean size"}, "supercell": [[-9.7495, 0.0, 8.5434], [-9.7495, 0.0, -8.5434], [0.0, -10.8201, -8.5434]], "perfect crystal, in r²SCAN": {"Al": {}, "Hf": {}}, "forms, with energies over each method's lowest": [{"form": 1, "energy, eV": {"r²SCAN": 0.0, "PBEsol": 0.0, "RPBE": 0.0}, "in r²SCAN": {"parts": [{"part": "Al vacancy", "neighbours": {"Al": "2 at 2.55, 2 at 3.34", "Hf": "4 at 2.81, 1 at 2.91, 2 at 3.00"}, "neighbours in the perfect cell": {"Al": "2 at 2.62, 2 at 3.25", "Hf": "4 at 2.86, 1 at 2.89, 2 at 3.00"}}], "structure": {"elements, in order": "Al47Hf48", "positions": [[-16.2502, -4.7037, -1.122], [-14.6265, -0.758, 1.0627], [-14.6205, -10.0593, -5.3416], [-12.9092, -6.1651, -3.2041], [-13.003, -4.6477, -1.0784], [-11.3573, -0.7478, -3.2038], [-11.3724, -10.0563, -9.613], [-11.3742, -0.765, 1.0678], [-11.3763, -10.0566, -5.3381], [-11.3914, -0.7482, 5.3395], [-11.3762, -10.0565, -1.0694], [-9.7016, -6.1685, -7.4928], [-9.7383, -4.6528, -5.3466], [-9.766, -6.1759, -3.2039], [-9.7385, -4.6529, -1.0609], [-9.701, -6.1688, 1.0854], [-9.7449, -4.6481, 3.2143], [-8.1284, -0.7628, -3.2038], [-8.1283, -10.0594, -9.6092], [-8.1218, -0.7582, 1.0731], [-8.1102, -10.0603, -5.3439], [-8.1151, -0.7625, 5.3398], [-8.11, -10.0603, -1.0636], [-6.4994, -6.1708, -7.4992], [-6.4994, -4.6474, -5.3438], [-6.4997, -6.1617, -3.2038], [-6.4995, -4.6473, -1.0638], [-16.2494, -6.1706, -7.4517], [-16.2482, -4.704, -5.285], [-4.8703, -0.7629, -3.2038], [-4.871, -10.059, -9.609], [-4.8771, -0.7579, 1.0733], [-4.8894, -10.06, -5.3439], [-14.6339, -0.7619, -3.2038], [-14.639, -10.06, -9.6071], [-3.299, -6.1691, -7.4935], [-3.2613, -4.6531, -5.3469], [-3.2339, -6.1762, -3.2037], [-3.2613, -4.653, -1.0607], [-13.048, -6.1687, -7.4579], [-13.0035, -4.6479, -5.329], [-11.3742, -0.7646, -7.4753], [-11.3723, -10.0561, -13.8812], [-9.8403, -6.1655, -11.7471], [-9.7454, -4.648, -9.6217], [-8.1221, -0.758, -7.4807], [-8.1283, -10.059, -13.8851], [-6.4989, -9.0841, -11.7468], [-16.249, -1.7937, -1.076], [-14.6362, -3.6395, 1.0585], [-14.6341, -7.1645, -5.2777], [-13.021, -9.0295, -3.2035], [-12.9954, -1.7622, -1.0781], [-11.3542, -3.6251, -3.2039], [-11.3894, -7.1776, -9.565], [-11.3744, -3.6564, 1.0681], [-11.3597, -7.1778, -5.3857], [-1.6456, -3.6254, -3.2038], [-11.3599, -7.1779, -1.0225], [-9.7477, -9.0503, -7.4757], [-9.7478, -1.7702, -5.3452], [-9.7326, -9.0596, -3.2037], [-9.7479, -1.7704, -1.0624], [-9.7478, -9.0505, 1.0681], [-9.7533, -1.7628, 3.2135], [-8.1277, -3.6468, -3.2038], [-8.1153, -7.1649, -9.6724], [-8.1128, -3.6398, 1.0771], [-8.118, -7.1749, -5.3317], [-17.8859, -3.6535, -3.2041], [-8.1178, -7.1749, -1.0761], [-6.4998, -9.0434, -7.493], [-6.4996, -1.759, -5.3417], [-6.4998, -9.0438, -3.2038], [-6.4993, -1.7588, -1.0662], [-16.2491, -9.0434, -7.4579], [-6.4997, -1.7939, 3.2122], [-4.8715, -3.6468, -3.2036], [-4.885, -7.1637, -9.675], [-4.8866, -3.6398, 1.077], [-4.8815, -7.1749, -5.3315], [-14.6125, -3.6526, -3.2032], [-14.6311, -7.1748, -9.6192], [-3.2511, -9.0505, -7.4751], [-13.0005, -1.7707, 3.1977], [-13.016, -9.0597, -11.7471], [-3.2511, -1.7703, -1.0619], [-13.0009, -9.0506, -7.4756], [-12.9953, -1.762, -5.3296], [-11.3745, -3.6561, -7.4753], [-1.6398, -7.1775, -5.3858], [-9.727, -9.0293, -11.747], [-9.7536, -1.7625, -9.6209], [-8.1129, -3.6396, -7.484], [-17.8645, -7.1639, -5.2778]]}}}], "hops, with energies likewise": [{"hop": 1, "from form": 1, "to form": 1, "moves": ["Al goes 2.47 Å, from Al's site to Al's site"], "saddle, eV": {"r²SCAN": 1.05, "PBEsol": 0.88, "RPBE": 0.89}, "r²SCAN Vineyard prefactor from form 1, THz": 9.8}, {"hop": 2, "from form": 1, "to form": 1, "moves": ["Al goes 3.43 Å along about ⟨100⟩, from Al's site to Al's site"], "saddle, eV": {"r²SCAN": 1.79, "PBEsol": 1.59, "RPBE": 1.59}, "r²SCAN Vineyard prefactor from form 1, THz": 21.0}, {"hop": 3, "from form": 1, "to form": 1, "moves": ["Al goes 4.16 Å, from Al's site to Al's site", "Al swings aside and back"], "saddle, eV": {"r²SCAN": 5.02, "PBEsol": 4.7, "RPBE": 4.53}}, {"hop": 4, "from form": 1, "to form": 1, "moves": ["Al goes 4.73 Å, from Al's site to Al's site"], "saddle, eV": {"r²SCAN": 5.47, "PBEsol": 5.21, "RPBE": 4.96}, "r²SCAN Vineyard prefactor from form 1, THz": 82.0}], "directions": {"along a": {"the hops in one period of r²SCAN's route, each in some orientation and sense": [2], "limiting hop": {"r²SCAN": 2, "PBEsol": 2, "RPBE": 2}, "migration barrier, eV": {"r²SCAN": 1.79, "PBEsol": 1.59, "RPBE": 1.59, "spread": "0.20 eV, or 12% of their mean size"}, "activation energy, with its formation, eV": {"r²SCAN": 4.06, "PBEsol": 3.81, "RPBE": 3.6, "spread": "0.46 eV, or 12% of their mean size"}, "r²SCAN migration volume": 3.0, "rates": {"r²SCAN unstable mode, i THz": 4.2, "r²SCAN Vineyard prefactor from form 1, in the fixed cell, THz": 21.0, "prefactor with thermal expansion, as used, THz": 42.0, "log10 of the passages over one such saddle each way, per second, over the number of defects in the lowest form": {"100 °C": {"r²SCAN": -10.5, "PBEsol": -7.8, "RPBE": -7.9, "spread": 2.7}, "300 °C": {"r²SCAN": -2.1, "PBEsol": -0.3, "RPBE": -0.4, "spread": 1.8}, "400 °C": {"r²SCAN": 0.2, "PBEsol": 1.8, "RPBE": 1.7, "spread": 1.6}}}, "log10 of the defect's own diffusion coefficient at 300 °C, in cm²/s": {"r²SCAN": -17.1, "PBEsol": -15.3, "RPBE": -15.4}, "limiting saddle, in r²SCAN": {"moving atoms": [{"element": "Al", "off the straight line": 0.07, "neighbours": {"Hf": "2 at 2.68, 1 at 2.82, 2 at 3.15", "Al": "4 at 2.95"}}], "structure": {"elements, in order": "Al47Hf48", "positions": [[-16.163, -4.7576, -1.1754], [-14.6243, -0.7857, 1.0392], [-14.6243, -10.102, -5.3631], [-14.6241, -6.2386, -3.2038], [-13.0856, -4.7575, -1.1753], [-11.3615, -0.7582, -3.2038], [-11.3556, -10.0627, -9.6272], [-11.3725, -0.76, 1.0591], [-11.4104, -10.0466, -5.3394], [-11.4211, -0.7395, 5.3396], [-11.4104, -10.0466, -1.0681], [-9.7496, -6.1771, -7.4754], [-9.7469, -4.6476, -5.3332], [-9.7659, -6.1527, -3.2038], [-9.7469, -4.6476, -1.0743], [-9.7495, -6.1771, 1.0679], [-9.7521, -4.6476, 3.2102], [-8.0779, -0.7395, -3.2038], [-8.0886, -10.0466, -9.6115], [-8.1266, -0.76, 1.0767], [-8.1435, -10.0627, -5.3237], [-8.1376, -0.7582, 5.3396], [-8.1435, -10.0627, -1.0838], [-6.5927, -6.1403, -7.4488], [-6.5103, -4.6399, -5.3364], [-6.481, -6.1625, -3.2037], [-6.5103, -4.6399, -1.0712], [-16.3423, -6.1403, -7.5021], [-16.1629, -4.7575, -5.2322], [-4.8748, -0.7424, -3.2038], [-4.8747, -10.102, -9.5878], [-4.8747, -0.7857, 1.0966], [-4.8748, -10.0415, -5.3436], [-14.6243, -0.6729, -3.2038], [-14.6243, -10.0414, -9.6073], [-3.1568, -6.1403, -7.4489], [-3.2392, -4.6399, -5.3364], [-3.2684, -6.1625, -3.2038], [-3.2392, -4.6399, -1.0712], [-12.9063, -6.1403, -7.502], [-13.0856, -4.7575, -5.2322], [-11.3725, -0.76, -7.4667], [-11.3555, -10.0627, -13.8671], [-9.7331, -6.1527, -11.7471], [-9.7522, -4.6476, -9.6177], [-8.1265, -0.76, -7.4842], [-8.0886, -10.0466, -13.8828], [-6.4419, -8.9705, -11.7471], [-16.2571, -1.7918, -1.0859], [-14.6243, -3.6809, 1.0558], [-14.6243, -7.3, -5.6663], [-13.0572, -8.9706, -3.2037], [-12.9915, -1.7918, -1.0858], [-11.3683, -3.6322, -3.2038], [-11.3567, -7.1817, -9.6481], [-11.3796, -3.6399, 1.041], [-11.4014, -7.1693, -5.3156], [-1.6319, -3.6314, -3.2038], [-11.4014, -7.1694, -1.092], [-9.7495, -9.0562, -7.4755], [-9.7336, -1.7647, -5.3299], [-9.7925, -9.0256, -3.2037], [-9.7336, -1.7646, -1.0776], [-9.7495, -9.0562, 1.0679], [-9.7654, -1.7647, 3.2134], [-8.1176, -3.6314, -3.2038], [-8.0976, -7.1694, -9.6352], [-8.1194, -3.6399, 1.0949], [-8.1423, -7.1817, -5.3028], [-17.8802, -3.6322, -3.2038], [-8.1423, -7.1817, -1.1048], [-6.5202, -9.0487, -7.4441], [-6.4909, -1.7718, -5.357], [-6.4953, -9.0367, -3.2038], [-6.4909, -1.7718, -1.0505], [-16.2698, -9.0487, -7.5068], [-6.5076, -1.7918, 3.2217], [-4.8747, -3.6371, -3.2037], [-4.8747, -7.3, -9.2846], [-4.8748, -3.681, 1.0801], [-4.8747, -7.1466, -5.3724], [-14.6243, -3.4173, -3.2038], [-14.6243, -7.1465, -9.5785], [-3.2293, -9.0487, -7.4441], [-13.0082, -1.7718, 3.1863], [-13.0037, -9.0367, -11.7472], [-3.2586, -1.7718, -1.0505], [-12.9788, -9.0487, -7.5067], [-12.9914, -1.7918, -5.3217], [-11.3796, -3.6399, -7.4485], [-1.6072, -7.1817, -5.3028], [-9.7066, -9.0256, -11.7471], [-9.7654, -1.7647, -9.621], [-8.1194, -3.64, -7.5024], [-17.8471, -7.1694, -5.3156]]}}}, "along b": {"the hops in one period of r²SCAN's route, each in some orientation and sense": [4, 3], "limiting hop": {"r²SCAN": 4, "PBEsol": 4, "RPBE": 4}, "migration barrier, eV": {"r²SCAN": 5.47, "PBEsol": 5.21, "RPBE": 4.96, "spread": "0.50 eV, or 10% of their mean size"}, "activation energy, with its formation, eV": {"r²SCAN": 7.73, "PBEsol": 7.44, "RPBE": 6.97, "spread": "0.77 eV, or 10% of their mean size"}, "r²SCAN migration volume": 16.9, "rates": {"r²SCAN unstable mode, i THz": 5.3, "r²SCAN Vineyard prefactor from form 1, in the fixed cell, THz": 82.0, "modes too soft to be harmonic, which count as 1.0 THz, with a slightly unstable one negative": [0.4], "prefactor with thermal expansion, as used, THz": 4400.0, "log10 of the passages over one such saddle each way, per second, over the number of defects in the lowest form": {"100 °C": {"r²SCAN": -58.2, "PBEsol": -54.8, "RPBE": -51.4, "spread": 6.8}, "300 °C": {"r²SCAN": -32.4, "PBEsol": -30.2, "RPBE": -28.0, "spread": 4.4}, "400 °C": {"r²SCAN": -25.3, "PBEsol": -23.4, "RPBE": -21.5, "spread": 3.8}}}, "log10 of the defect's own diffusion coefficient at 300 °C, in cm²/s": {"r²SCAN": -46.7, "PBEsol": -44.4, "RPBE": -42.2}, "limiting saddle, in r²SCAN": {"moving atoms": [{"element": "Al", "off the straight line": 0.28, "neighbours": {"Hf": "1 at 2.46, 1 at 2.48, 1 at 2.69, 1 at 2.88, 1 at 3.17", "Al": "1 at 2.98"}}], "structure": {"elements, in order": "Al47Hf48", "positions": [[-16.2393, -4.714, -1.157], [-14.6475, -0.693, 1.1665], [-15.152, -8.1012, -4.2241], [-13.0397, -6.1981, -3.3308], [-13.0875, -4.6782, -1.1228], [-11.3732, -0.7562, -3.1778], [-11.4606, -10.0753, -9.5572], [-11.4644, -0.7782, 1.1136], [-11.3269, -10.1106, -5.2973], [-11.3428, -0.782, 5.3661], [-11.3285, -10.0526, -1.0311], [-9.6774, -6.1647, -7.5258], [-9.7757, -4.6569, -5.3695], [-9.8055, -6.1663, -3.241], [-9.7716, -4.7012, -1.0792], [-9.691, -6.2119, 1.0842], [-9.7031, -4.6631, 3.1811], [-8.3429, -0.8807, -3.1555], [-8.5338, -10.1402, -9.4793], [-8.1664, -0.7553, 1.1125], [-8.1005, -10.03, -5.3339], [-8.1033, -0.7386, 5.3557], [-8.0236, -10.0452, -1.0028], [-6.4979, -6.1949, -7.5313], [-6.4729, -4.6619, -5.3466], [-6.4312, -6.1689, -3.1923], [-6.5474, -4.6024, -1.1], [-16.6177, -6.1201, -7.5647], [-16.3733, -4.6293, -5.3671], [-4.8022, -0.7074, -3.218], [-4.6668, -10.122, -9.5381], [-4.8458, -0.8179, 1.0831], [-4.9262, -10.0651, -5.3628], [-14.6516, -0.7536, -3.1956], [-14.6529, -10.0285, -9.5491], [-3.3492, -6.1807, -7.5325], [-3.2988, -4.6719, -5.3548], [-3.305, -6.1972, -3.2113], [-3.194, -4.6319, -1.1296], [-12.5305, -6.0903, -7.6327], [-12.7818, -4.5418, -5.3886], [-11.3734, -0.7192, -7.4604], [-11.3515, -10.0563, -13.8566], [-9.7935, -6.1268, -11.7845], [-9.6839, -4.6413, -9.6544], [-8.0317, -0.7356, -7.4207], [-8.138, -10.0691, -13.7629], [-6.7443, -9.5142, -11.2297], [-16.2321, -1.8093, -1.0765], [-14.6509, -3.6055, 1.0715], [-14.477, -6.593, -6.0459], [-12.8841, -9.1059, -3.1711], [-13.0434, -1.7825, -1.0729], [-11.3792, -3.6242, -3.1694], [-11.3128, -7.2204, -9.7236], [-11.3996, -3.699, 1.0605], [-11.3444, -7.2389, -5.3663], [-1.6151, -3.647, -3.2503], [-11.3926, -7.1723, -1.075], [-9.8239, -9.0153, -7.3893], [-9.7653, -1.7823, -5.3827], [-9.7162, -9.0663, -3.1612], [-9.8624, -1.8599, -0.9896], [-9.7008, -9.061, 1.114], [-9.7498, -1.7828, 3.2149], [-8.1541, -3.6996, -3.2297], [-8.1225, -7.2175, -9.7212], [-8.1876, -3.5675, 1.0171], [-8.1048, -7.144, -5.3201], [-17.873, -3.6154, -3.228], [-8.1806, -7.1897, -1.1953], [-6.5268, -9.1177, -7.6015], [-6.5209, -1.7593, -5.2372], [-6.4857, -9.0312, -3.1935], [-6.5246, -1.6787, -1.0757], [-16.187, -8.9828, -7.2845], [-6.515, -1.7625, 3.1967], [-4.8698, -3.6174, -3.1915], [-4.9533, -7.2353, -9.7554], [-4.8575, -3.7376, 1.0432], [-4.8929, -7.2077, -5.3734], [-14.6265, -3.6694, -3.3145], [-14.6213, -7.0835, -9.4517], [-3.2107, -9.0466, -7.4174], [-13.0, -1.7941, 3.2461], [-13.0356, -9.077, -11.7582], [-3.2045, -1.7928, -1.0648], [-13.0221, -9.0092, -7.3634], [-12.9863, -1.7211, -5.3169], [-11.2781, -3.5448, -7.5479], [-1.6617, -7.1573, -5.3738], [-9.8087, -9.0135, -11.7211], [-9.7052, -1.7357, -9.5759], [-8.0955, -3.6365, -7.4663], [-17.7385, -7.1946, -5.1148]]}}}, "along c": {"the hops in one period of r²SCAN's route, each in some orientation and sense": [1, 1], "limiting hop": {"r²SCAN": 1, "PBEsol": 1, "RPBE": 1}, "migration barrier, eV": {"r²SCAN": 1.05, "PBEsol": 0.88, "RPBE": 0.89, "spread": "0.17 eV, or 18% of their mean size"}, "activation energy, with its formation, eV": {"r²SCAN": 3.32, "PBEsol": 3.11, "RPBE": 2.89, "spread": "0.43 eV, or 14% of their mean size"}, "r²SCAN migration volume": 1.5, "rates": {"r²SCAN unstable mode, i THz": 4.9, "r²SCAN Vineyard prefactor from form 1, in the fixed cell, THz": 9.8, "prefactor with thermal expansion, as used, THz": 14.0, "log10 of the passages over one such saddle each way, per second, over the number of defects in the lowest form": {"100 °C": {"r²SCAN": -1.1, "PBEsol": 1.3, "RPBE": 1.1, "spread": 2.4}, "300 °C": {"r²SCAN": 3.9, "PBEsol": 5.4, "RPBE": 5.3, "spread": 1.5}, "400 °C": {"r²SCAN": 5.3, "PBEsol": 6.6, "RPBE": 6.5, "spread": 1.3}}}, "log10 of the defect's own diffusion coefficient at 300 °C, in cm²/s": {"r²SCAN": -11.5, "PBEsol": -9.9, "RPBE": -10.0}, "limiting saddle, in r²SCAN": {"moving atoms": [{"element": "Al", "off the straight line": 0.0, "neighbours": {"Hf": "4 at 2.76", "Al": "2 at 3.16"}}], "structure": {"elements, in order": "Al47Hf48", "positions": [[-16.2495, -5.41, -2.1357], [-14.656, -0.7627, 1.0568], [-14.6559, -10.0574, -5.3285], [-12.971, -6.1704, -3.1835], [-12.9711, -4.6496, -1.0881], [-11.3533, -0.7617, -3.2019], [-11.3955, -10.0583, -9.6131], [-11.3822, -0.7626, 1.0615], [-11.3822, -10.0576, -5.3332], [-11.3955, -0.7618, 5.3415], [-11.3534, -10.0584, -1.0698], [-9.7605, -6.1635, -7.4883], [-9.7083, -4.6438, -5.3637], [-9.7239, -6.1682, -3.2135], [-9.7239, -4.6519, -1.0582], [-9.7081, -6.1763, 1.0921], [-9.7607, -4.6565, 3.2166], [-8.1094, -0.7676, -3.2066], [-8.1202, -10.1002, -9.6023], [-8.1269, -0.7716, 1.0797], [-8.1269, -10.0485, -5.3514], [-8.1202, -0.7199, 5.3307], [-8.1093, -10.0525, -1.0651], [-6.4998, -6.1228, -7.6046], [-6.4997, -4.6645, -5.3872], [-6.4997, -6.1669, -3.2185], [-6.4996, -4.6532, -1.0533], [-16.2492, -6.1556, -7.4278], [-16.2492, -4.6973, -5.2104], [-4.8901, -0.7676, -3.2065], [-4.8792, -10.1001, -9.6024], [-4.8724, -0.7716, 1.0797], [-4.8725, -10.0485, -5.3513], [-14.6288, -0.7199, -3.2127], [-14.6396, -10.0525, -9.6085], [-3.2387, -6.1636, -7.4884], [-3.291, -4.6439, -5.3637], [-3.2755, -6.1682, -3.2135], [-3.2756, -4.6519, -1.0581], [-13.0408, -6.1763, -7.4513], [-12.9883, -4.6565, -5.3267], [-11.3668, -0.7626, -7.4818], [-11.3667, -10.0575, -13.8766], [-9.7778, -6.1704, -11.7269], [-9.7778, -4.6496, -9.6315], [-8.0929, -0.7626, -7.4866], [-8.0931, -10.0575, -13.8719], [-6.4998, -9.0142, -11.7033], [-16.2492, -1.8061, -1.1119], [-14.6436, -3.6602, 0.9974], [-14.6437, -7.1599, -5.2689], [-13.0137, -9.0511, -3.1949], [-13.0138, -1.7689, -1.0768], [-11.3384, -3.6439, -3.2201], [-11.4105, -7.1761, -9.5949], [-11.3713, -3.6447, 1.0733], [-11.3712, -7.1754, -5.3451], [-1.661, -3.644, -3.22], [-11.3383, -7.1762, -1.0515], [-9.7676, -9.0618, -7.4779], [-9.7344, -1.7599, -5.3554], [-9.7389, -9.0464, -3.2082], [-9.7388, -1.7738, -1.0634], [-9.7344, -9.0602, 1.0837], [-9.7676, -1.7583, 3.2063], [-8.107, -3.6486, -3.2095], [-8.2144, -7.2738, -9.5714], [-8.1078, -3.6497, 1.1059], [-8.1079, -7.1704, -5.3776], [-17.964, -3.5464, -3.2438], [-8.107, -7.1715, -1.0622], [-6.4997, -9.0536, -7.4821], [-6.4997, -1.7907, -5.3499], [-6.4997, -9.0425, -3.218], [-6.4997, -1.7776, -1.0537], [-16.2492, -9.0294, -7.465], [-6.4997, -1.7665, 3.2105], [-4.8924, -3.6485, -3.2096], [-4.7851, -7.2736, -9.5714], [-4.8915, -3.6497, 1.1059], [-4.8915, -7.1704, -5.3777], [-14.5345, -3.5464, -3.2437], [-14.642, -7.1716, -9.6055], [-3.2318, -9.0618, -7.478], [-13.0146, -1.76, 3.188], [-13.01, -9.0464, -11.7516], [-3.2605, -1.7738, -1.0635], [-13.0145, -9.0602, -7.4597], [-12.9812, -1.7583, -5.337], [-11.3777, -3.6448, -7.47], [-1.6281, -7.1754, -5.3451], [-9.7351, -9.0511, -11.7382], [-9.7351, -1.769, -9.6201], [-8.1054, -3.6601, -7.546], [-17.8548, -7.1599, -5.2689]]}}}}, "for reference, copper's vacancy, calculated alike": {"migration barrier, eV": {"r²SCAN": 0.81, "PBEsol": 0.82, "RPBE": 0.69}, "activation energy, with its formation, eV": {"r²SCAN": 1.96, "PBEsol": 2.07, "RPBE": 1.68}}, "doubts": ["Some of these results are doubtful; see the notes after them."], "notes_on_the_results": {"doubts": ["The potential's search left paths untried or unsettled that might be lower along b."]}, "run_times": ["r²SCAN relaxation of the crystal, and its stresses in each functional, in our DFT code (4 atoms): 157 s on 16 vCPUs (AMD EPYC).", "r²SCAN relaxation in our DFT code (96 atoms): 23 s on 16 vCPUs (AMD EPYC).", "r²SCAN single point, with a search for lower electronic states, in our DFT code (96 atoms): 517 s on 16 vCPUs (AMD EPYC).", "PBEsol single point, with a search for lower electronic states, in our DFT code (96 atoms): 155 s on 16 vCPUs (Intel Xeon).", "RPBE single point, with a search for lower electronic states, in our DFT code (96 atoms): 271 s on 16 vCPUs (AMD EPYC).", "r²SCAN vibrations in our DFT code, 6 runs (95 to 96 atoms): 13 to 612 s each on one H200.", "search for forms and paths on a learned potential (95 atoms): 675 s on 16 vCPUs (Intel Xeon).", "r²SCAN single points on proposed structures in our DFT code, 2 runs (95 atoms): 57 to 272 s each on 16 vCPUs (AMD EPYC).", "r²SCAN relaxation in our DFT code (95 atoms): 12 s on one H200.", "r²SCAN climbing-image elastic band in our DFT code, 4 runs (95 atoms): 19 to 31 s each on one H200.", "r²SCAN single point, with a search for lower electronic states, in our DFT code, 5 runs (95 atoms): 18 to 29 s each on one H200.", "PBEsol single point, with a search for lower electronic states, in our DFT code, 5 runs (95 atoms): 13 to 24 s each on one H200.", "RPBE single point, with a search for lower electronic states, in our DFT code, 5 runs (95 atoms): 13 to 16 s each on one H200."]}